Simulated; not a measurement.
{"formula": "Sc7Fe2Se2", "space_group": "Imm2", "property": "altermagnetism and spin splitting", "method": {"name": "r²SCAN", "program": "dft", "known_error": "Its classing of a given order agreed with a second analysis for all 137 antiferromagnets in our tests, so it is as sure as the calculated order and structure."}, "notes": ["The remaining notes are on the crystal's structure and ground state.", "r²SCAN can give a metal moments that are too large, or that the real one lacks, and can choose the wrong order."], "structure": {"cell": {"a": 3.658, "b": 14.051, "c": 8.565}, "sites": [["Sc", "2a", 0, 0, 0], ["Sc", "4d", 0, 0.1275, 0.4063], ["Sc", "4d", 0, 0.3143, 0.627], ["Sc", "4d", 0, 0.3587, 0.2487], ["Fe", "4d", 0, 0.233, 0.9294], ["Se", "2a", 0, 0, 0.6567], ["Se", "2b", 0, 0.5, 0.7521]], "relaxed_in": "r²SCAN", "starting_structure": "a guess, made by putting other elements into a known structure and scaling its cell"}, "values": {"is_altermagnet": false, "largest_spin_moment_within_a_sphere_μB": 2.17}, "ground_state": {"method": "r²SCAN", "program": "dft", "energy_above_hull_meV_per_atom": 35, "magnetic_order": "antiferromagnetic"}, "notes_on_the_results": {"notes": ["In the calculated order, spins are parallel out to 3.66 Å, and opposed in all of the Fe–Fe pairs at 4.68 Å and in none at 6.55 Å. The real crystal's pattern can be another.", "It isn't an altermagnet, since a translation takes one spin's atoms to the other's, which makes the two spins' bands the same at every k-point. None of the orders that were searched is one."]}}